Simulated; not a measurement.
{"title": "Diffusion of S through W, as an interstitial", "series": ["Light impurities in W, between the sites", "S in elemental metals, between the sites"], "method": "Plane-wave PAW DFT in VASP 6.6.1, in a neutral periodic cell of the ideal crystal, of fixed size, with no spin–orbit coupling. The supercells have no spin, though PBEsol tested the guest's main structures for a moment. The learned potentials PET-OMat-S 1.0 and PET-MAD-S 1.6 proposed structures and shaped the optimiser's steps, and give none of the values. r²SCAN relaxed them with quicker settings: a coarse 2×2×2 k-mesh, a smearing of 0.2 eV, a cutoff of 400 eV, and softer PAW datasets, some with fewer semicore shells. Those also gave the guest's force constants, by central differences with the host held still. Its final energies are single points at 500 eV, with the recommended or harder datasets, on a 5×5×5 mesh in the coarse mesh's density (Harris's energy), extrapolated from a smearing of 0.1 eV to none. For those each structure was given any symmetry that it had within 0.1 Å, and stretched to those datasets' lattice, which was relaxed at 800 eV. r²SCAN+rVV10, PBEsol and RPBE gave single points at those structures on the coarse mesh, stretched to each one's own lattice (for r²SCAN+rVV10 only to first order, by the pressure), and take r²SCAN's correction for the mesh and its force constants. Each relaxed its own gases and elements.", "search": "Between them the potentials found 2 forms and tried 22 paths. r²SCAN's runs on those that could matter numbered 2 for single points, 1 for relaxations and 2 for searches for saddles. Each new saddle that converged was followed down to its ends. Twenty random cases were searched again, harder and from another seed but with the same potentials. They gave no path that was over 0.02 eV (1%) lower. The guest may push out a host atom that stays near, but the crystal has no other defect. In a real film, grain boundaries are often much faster than the lattice.", "definitions": "A migration barrier is the highest saddle of the lowest path found on which the guest can travel without end in those directions, over its lowest form. Directions are on the conventional cell's three axes. The diffusivity is a lone interstitial's, from harmonic transition-state theory for each hop found, summed over the crystal's network of them. It counts only the guest's own vibrations, and leaves out the host's, tunnelling, recrossing, expansion, melting and changes of phase. The theory fails where a barrier is under a few kT, and an error of 0.1 eV is 0.75 decades at 400 °C. The activation energy and D₀ are those of the tangent to ln D against 1/kT. The permeability is the interstitials' steady flux times a film's thickness, with 1 bar of each named gas on one side and no guest on the other. It assumes a dilute solution, surfaces in equilibrium with the gases, and that no compound of the guest forms, so under a reactive gas it's only a coefficient, to be scaled down to the guest's real activity. A relaxation volume is the defect's swelling of the crystal at a fixed shape: the rise in the cell's pressure times its volume, over the bulk modulus for an even scaling of the perfect crystal. A free crystal's can differ much where the crystal is anisotropic or its atoms shift under pressure, and a small one even in sign. The strain energy is roughly what the even swelling would release, and hasn't been taken off.", "known_errors": "We found no sound measurement for this sort of guest and host, so these values are unchecked. In tests, a still finer mesh moved barriers by up to 0.04 eV (3%) in eight cases, harder datasets at 600 eV by up to 0.01 eV (1%) in six, and a self-consistent density by as much in five. The fine mesh's own correction can be 0.2 eV (about 10%), so the path that the coarse one chose may not be quite the lowest. The cell's size wasn't tested. Relaxation volumes come from the coarse mesh, and were up to 12% off for five interstitials, and probably about 20% for copper's vacancy, though one doubtful test gave 50%. A hop that seemed to lie well under the highest had only one single point, which can miss its top.", "host": {"name": "W", "structure": "body-centred cubic", "space_group": "Im-3m (229)", "r²SCAN lattice constants, Å": [3.173, 3.173, 3.173], "r²SCAN bulk modulus, under a uniform stretch with no relaxation, GPa": 321, "supercell": "108 sites, about 13 Å or more from their images"}, "traps": "In r²SCAN, a vacancy binds this guest by 7.00 eV. With vacancies in equilibrium, r²SCAN has only about 10^-27 of the guests as interstitials at 400 °C. So a measured diffusivity would be that much lower, unless the guest moves faster with vacancies, which wasn't calculated. Such traps lower the effective diffusivity, but not the steady permeation by interstitials.", "values": {"migration barrier in all three dimensions, eV": {"static": {"r²SCAN": 0.21, "r²SCAN+rVV10": 0.22, "PBEsol": 0.26, "RPBE": 0.19}, "with zero-point energies": {"r²SCAN": 0.19, "r²SCAN+rVV10": 0.2, "PBEsol": 0.24, "RPBE": 0.17}}, "agreement": "r²SCAN, r²SCAN+rVV10, PBEsol and RPBE put the lowest static barrier from 0.19 to 0.26 eV, a spread of 33% of r²SCAN's value.", "diffusivity": {"log₁₀ D, with D in m²/s": {"100 °C": {"r²SCAN": -9.9, "r²SCAN+rVV10": -10.0, "PBEsol": -10.6, "RPBE": -9.6}, "400 °C": {"r²SCAN": -8.6, "r²SCAN+rVV10": -8.7, "PBEsol": -9.0, "RPBE": -8.5}, "800 °C": {"r²SCAN": -8.1, "r²SCAN+rVV10": -8.1, "PBEsol": -8.3, "RPBE": -8.0}}, "activation energy at 400 °C, eV": {"r²SCAN": 0.21, "r²SCAN+rVV10": 0.21, "PBEsol": 0.26, "RPBE": 0.19}, "log₁₀ D₀ at 400 °C, with D₀ in m²/s": {"r²SCAN": -7.1, "r²SCAN+rVV10": -7.1, "PBEsol": -7.1, "RPBE": -7.1}}, "log₁₀ of the permeability, in atoms m⁻¹ s⁻¹": {"under S₂": {"100 °C": {"r²SCAN": -60.7, "r²SCAN+rVV10": -59.5, "PBEsol": -52.9, "RPBE": -59.2}, "400 °C": {"r²SCAN": -26.1, "r²SCAN+rVV10": -25.5, "PBEsol": -21.8, "RPBE": -25.3}, "800 °C": {"r²SCAN": -10.0, "r²SCAN+rVV10": -9.6, "PBEsol": -7.3, "RPBE": -9.5}}, "under H₂S and H₂": {"100 °C": {"r²SCAN": -68.6, "r²SCAN+rVV10": -67.4, "PBEsol": -62.8, "RPBE": -66.5}, "400 °C": {"r²SCAN": -29.5, "r²SCAN+rVV10": -28.8, "PBEsol": -26.3, "RPBE": -28.3}, "800 °C": {"r²SCAN": -11.2, "r²SCAN+rVV10": -10.8, "PBEsol": -9.2, "RPBE": -10.5}}}}, "the lowest form, in r²SCAN": {"form": "The guest lies 1.59 Å from the nearest site, which is one of W.", "guest's nearest atoms' distances, Å": {"W": [2.12, 2.12, 2.31, 2.31, 2.31, 2.31]}, "guest's Bader charge, e": -1.34, "guest's Bader volume, Å³": 12.7, "quanta of the guest's vibrations, meV": [45, 45, 82], "relaxation volume, Å³": 18.3, "strain energy of the fixed cell, eV": 0.19, "atoms around the guest (x y z from it, Å)": "W 0.00 0.00 -2.12; W 0.00 0.00 2.12; W 1.63 -1.63 0.00; W -1.63 1.63 0.00; W -1.63 -1.63 0.00; W 1.63 1.63 0.00; W 3.18 0.00 1.62; W 0.00 3.18 1.62"}, "the highest saddle for travel in all three dimensions, in r²SCAN": {"on a hop in which": "the guest moves 0.76 Å", "form": "The guest lies 1.65 Å from the nearest site, which is one of W.", "guest's nearest atoms' distances, Å": {"W": [2.12, 2.12, 2.22, 2.22, 2.57, 2.57]}, "guest's Bader charge, e": -1.25, "guest's Bader volume, Å³": 12.9, "quanta of the guest's vibrations across the path, meV": [51, 79], "relaxation volume, Å³": 19.0, "strain energy of the fixed cell, eV": 0.21, "atoms around the guest (x y z from it, Å)": "W 2.05 -0.55 0.00; W -2.05 -0.55 0.00; W 0.00 1.23 -1.85; W 0.00 1.23 1.85; W 0.00 -2.01 -1.60; W 0.00 -2.01 1.60; W -1.60 2.71 0.00; W 1.60 2.71 0.00"}, "path": {"about": "These hops can be repeated without end, with any steps between forms that differ by under 0.35 Å, which are taken to have no barrier and aren't listed. Energies here are r²SCAN's with the quicker settings, which can be 0.1 eV or more off, over form A, which is the lowest. A form with no energy wasn't fully relaxed in DFT, and its shape may be a learned potential's.", "forms": {"A": {"energy, eV": 0.0, "form": "The guest lies 1.59 Å from the nearest site, which is one of W.", "guest's nearest atoms' distances, Å": {"W": [2.12, 2.12, 2.31, 2.31, 2.31, 2.31]}}, "B": {"energy, eV": null, "form": "The guest lies 1.76 Å from the nearest site, which is one of W.", "guest's nearest atoms' distances, Å": {"W": [2.15, 2.16, 2.17, 2.18, 2.78]}}}, "hops": [{"from": "A", "to": "B", "in which": "the guest moves 0.76 Å", "top, eV": 0.31}, {"from": "B", "to": "A", "in which": "the guest moves 0.76 Å", "top, eV": 0.31}]}, "notes_on_the_results": {"doubts": ["With the quicker settings, which chose the path, r²SCAN's barrier was 0.31 eV."]}, "run_times": ["a perfect crystal, relaxed in r²SCAN in VASP, 3 runs (1 atoms): 56 to 120 s each on 32 vCPUs (AMD EPYC).", "a perfect crystal, relaxed in PBEsol in VASP, 2 runs (1 atoms): 42 to 55 s each on 32 vCPUs (AMD EPYC).", "a perfect crystal, relaxed in RPBE in VASP, 2 runs (1 atoms): 82 to 168 s each on 32 vCPUs (AMD EPYC, Intel Xeon).", "a perfect crystal, relaxed in r²SCAN+rVV10 in VASP, 2 runs (1 atoms): 68 to 73 s each on 32 vCPUs (AMD EPYC).", "a reference gas, relaxed in r²SCAN in VASP, with its vibrations, 3 runs (2 to 3 atoms): 197 to 384 s each on 16 vCPUs (AMD EPYC).", "a reference gas, relaxed in PBEsol in VASP, with its vibrations, 3 runs (2 to 3 atoms): 159 to 232 s each on 16 vCPUs (AMD EPYC).", "a reference gas, relaxed in RPBE in VASP, with its vibrations, 3 runs (2 to 3 atoms): 90 to 222 s each on 16 vCPUs (AMD EPYC, Intel Xeon).", "a reference gas, relaxed in r²SCAN+rVV10 in VASP, with its vibrations, 3 runs (2 to 3 atoms): 550 to 1,131 s each on 16 vCPUs (AMD EPYC, Intel Xeon).", "single points in r²SCAN and r²SCAN+rVV10 in VASP, with Bader charges by critic2, and r²SCAN's levels on the fine mesh, 3 runs (108 to 109 atoms): 3,841 to 8,376 s each on 32 vCPUs (AMD EPYC).", "a PBEsol single point in VASP, on the coarse mesh, 3 runs (108 to 109 atoms): 964 to 1,577 s each on 16 vCPUs (AMD EPYC, Intel Xeon).", "a RPBE single point in VASP, on the coarse mesh, 3 runs (108 to 109 atoms): 1,364 to 1,468 s each on 16 vCPUs (AMD EPYC).", "a search for forms and paths with the learned potential PET-OMat-S 1.0, which only proposes structures (109 atoms): 283 s on 8 vCPUs (Intel Xeon).", "a search for forms and paths with the learned potential PET-MAD-S 1.6, which only proposes structures (109 atoms): 434 s on 8 vCPUs (AMD EPYC).", "the choice of the next runs, with any further paths from the learned potential PET-OMat-S 1.0, 4 runs: 2 to 3 s each on 4 vCPUs (AMD EPYC, Intel Xeon).", "a r²SCAN single point in VASP, to screen a proposed structure, 2 runs (109 atoms): 1,331 to 1,898 s each on 16 vCPUs (AMD EPYC).", "a r²SCAN relaxation in VASP, with the guest's force constants (109 atoms): 6,749 s on 32 vCPUs (AMD EPYC).", "a r²SCAN search for a saddle in VASP, with the guest's force constants and a descent to its ends (109 atoms): 6,800 s on 32 vCPUs (AMD EPYC).", "a r²SCAN search for a saddle in VASP, from an elastic band, with the guest's force constants and a descent to its ends (109 atoms): 13,386 s on 32 vCPUs (AMD EPYC).", "PBEsol single points in VASP, with and without spin, 2 runs (109 atoms): 3,332 to 3,560 s each on 16 vCPUs (AMD EPYC)."]}